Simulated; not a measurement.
{"series": "Diffusion of Pd along interfaces of Rh (fcc)", "what_changes": "the liner or cap", "about": "These values are gathered from the members' own records, and the series may have further members that aren't given here. A pair of members is compared in the methods that have both. The methods disagree on it if two put it in opposite orders, each by more than any stated margin, and it's otherwise too close to tell if one is within that margin. Signs are counted likewise. A percentage is null where the mean size is within the margin. Agreement between methods doesn't show that they're right.", "quantities": [{"quantity": "activation energy in the easiest direction, in eV", "methods_and_checks": ["r²SCAN forms and saddles in the DFT code, from a learned potential's search, with the other methods as single points on those structures, scaled to their own lattices. They're at 0 K, with one defect in a small periodic cell. Each activation energy counts from the lowest state in its own cell, so an interface that binds the mover can have a higher one than the crystal and still carry more. H, B, C, N and O were made to travel only as interstitials. Guests weren't tried inside the liner or cap. This sort missed its lab check, of activation energies along wires' interfaces. Differences between liners or caps were off by 0.39 eV, or 128% of their measured size. Real liners and caps are often amorphous, and ours are crystals."], "members": [{"member": "coincidence interface of Rh(111) with Al-terminated α-Al2O3(0001)", "r²SCAN": 2.55, "PBEsol": 2.74, "RPBE": 2.3}, {"member": "coincidence interface of Rh(111) with O-terminated α-quartz SiO2(0001)", "r²SCAN": 2.48, "PBEsol": 2.63, "RPBE": 2.12}, {"member": "coincidence interface of Rh(111) with Ti-terminated TiN(111)", "note": "For Pd in place of Rh, with one Rh vacancy, at the interface: the host can rebuild around it into a structure that is 0.71 eV lower in r²SCAN, at the relaxations' settings. That was set aside, so its forms here are only metastable, and a route through rebuilt ones might have a lower top.", "r²SCAN": 3.14, "PBEsol": 3.45, "RPBE": 2.93}, {"member": "coincidence interface of Rh(111) with β-Si3N4(0001)", "r²SCAN": 2.84, "PBEsol": 3.21, "RPBE": 2.59}], "agreement": {"margin": 0.05, "all methods": {"on_each_member's_sign": {"agree": 4, "disagree": 0}, "on_each_pair's_order": {"agree": 6, "disagree": 0}}, "PBEsol against r²SCAN": {"on_each_member's_sign": {"agree": 4, "disagree": 0}, "on_each_pair's_order": {"agree": 6, "disagree": 0}, "mean_difference": 0.255, "mean_absolute_difference_as_percent_of_the_mean_size": 9.3, "mean_absolute_difference_in_changes_between_members_as_percent_of_their_mean_size": 34.4}, "RPBE against r²SCAN": {"on_each_member's_sign": {"agree": 4, "disagree": 0}, "on_each_pair's_order": {"agree": 6, "disagree": 0}, "mean_difference": -0.267, "mean_absolute_difference_as_percent_of_the_mean_size": 9.7, "mean_absolute_difference_in_changes_between_members_as_percent_of_their_mean_size": 19.8}}}, {"quantity": "segregation energy of the lowest state, in eV (negative where it's bound)", "methods_and_checks": ["r²SCAN forms and saddles in the DFT code, from a learned potential's search, with the other methods as single points on those structures, scaled to their own lattices. They're at 0 K, with one defect in a small periodic cell. Each activation energy counts from the lowest state in its own cell, so an interface that binds the mover can have a higher one than the crystal and still carry more. H, B, C, N and O were made to travel only as interstitials. Guests weren't tried inside the liner or cap. This sort missed its lab check, of activation energies along wires' interfaces. Differences between liners or caps were off by 0.39 eV, or 128% of their measured size. Real liners and caps are often amorphous, and ours are crystals."], "members": [{"member": "coincidence interface of Rh(111) with Al-terminated α-Al2O3(0001)", "r²SCAN": -0.19, "PBEsol": -0.19, "RPBE": -0.21}, {"member": "coincidence interface of Rh(111) with O-terminated α-quartz SiO2(0001)", "r²SCAN": -0.53, "PBEsol": -0.5, "RPBE": -0.55}, {"member": "coincidence interface of Rh(111) with Ti-terminated TiN(111)", "note": "For Pd in place of Rh, with one Rh vacancy, at the interface: the host can rebuild around it into a structure that is 0.71 eV lower in r²SCAN, at the relaxations' settings. That was set aside, so its forms here are only metastable, and a route through rebuilt ones might have a lower top.", "r²SCAN": -0.17, "PBEsol": -0.19, "RPBE": -0.16}, {"member": "coincidence interface of Rh(111) with β-Si3N4(0001)", "r²SCAN": -0.51, "PBEsol": -0.51, "RPBE": -0.47}], "agreement": {"margin": 0.05, "all methods": {"on_each_member's_sign": {"agree": 4, "disagree": 0}, "on_each_pair's_order": {"agree": 4, "disagree": 0, "too_close_to_tell": 2}}, "PBEsol against r²SCAN": {"on_each_member's_sign": {"agree": 4, "disagree": 0}, "on_each_pair's_order": {"agree": 4, "disagree": 0, "too_close_to_tell": 2}, "mean_difference": 0.0025, "mean_absolute_difference_as_percent_of_the_mean_size": 3.6, "mean_absolute_difference_in_changes_between_members_as_percent_of_their_mean_size": 10.7}, "RPBE against r²SCAN": {"on_each_member's_sign": {"agree": 4, "disagree": 0}, "on_each_pair's_order": {"agree": 4, "disagree": 0, "too_close_to_tell": 2}, "mean_difference": 0.0025, "mean_absolute_difference_as_percent_of_the_mean_size": 6.4, "mean_absolute_difference_in_changes_between_members_as_percent_of_their_mean_size": 15.0}}}, {"quantity": "activation energy in the easiest direction less the perfect crystal's, in eV", "methods_and_checks": ["r²SCAN forms and saddles in the DFT code, from a learned potential's search, with the other methods as single points on those structures, scaled to their own lattices. They're at 0 K, with one defect in a small periodic cell. Each activation energy counts from the lowest state in its own cell, so an interface that binds the mover can have a higher one than the crystal and still carry more. H, B, C, N and O were made to travel only as interstitials. Guests weren't tried inside the liner or cap. This sort missed its lab check, of activation energies along wires' interfaces. Differences between liners or caps were off by 0.39 eV, or 128% of their measured size. Real liners and caps are often amorphous, and ours are crystals."], "members": [{"member": "coincidence interface of Rh(111) with Al-terminated α-Al2O3(0001)", "r²SCAN": -1.02, "PBEsol": -1.2, "RPBE": -1.01}, {"member": "coincidence interface of Rh(111) with O-terminated α-quartz SiO2(0001)", "r²SCAN": -1.09, "PBEsol": -1.31, "RPBE": -1.2}, {"member": "coincidence interface of Rh(111) with Ti-terminated TiN(111)", "note": "For Pd in place of Rh, with one Rh vacancy, at the interface: the host can rebuild around it into a structure that is 0.71 eV lower in r²SCAN, at the relaxations' settings. That was set aside, so its forms here are only metastable, and a route through rebuilt ones might have a lower top.", "r²SCAN": -0.42, "PBEsol": -0.49, "RPBE": -0.38}, {"member": "coincidence interface of Rh(111) with β-Si3N4(0001)", "r²SCAN": -0.73, "PBEsol": -0.73, "RPBE": -0.72}], "agreement": {"margin": 0.05, "all methods": {"on_each_member's_sign": {"agree": 4, "disagree": 0}, "on_each_pair's_order": {"agree": 6, "disagree": 0}}, "PBEsol against r²SCAN": {"on_each_member's_sign": {"agree": 4, "disagree": 0}, "on_each_pair's_order": {"agree": 6, "disagree": 0}, "mean_difference": -0.117, "mean_absolute_difference_as_percent_of_the_mean_size": 14.4, "mean_absolute_difference_in_changes_between_members_as_percent_of_their_mean_size": 33.5}, "RPBE against r²SCAN": {"on_each_member's_sign": {"agree": 4, "disagree": 0}, "on_each_pair's_order": {"agree": 6, "disagree": 0}, "mean_difference": -0.0125, "mean_absolute_difference_as_percent_of_the_mean_size": 5.2, "mean_absolute_difference_in_changes_between_members_as_percent_of_their_mean_size": 19.6}}}, {"quantity": "activation energy of that mover's dilute flux in the easiest direction less the perfect crystal's, in eV (with the segregation energy counted)", "methods_and_checks": ["r²SCAN forms and saddles in the DFT code, from a learned potential's search, with the other methods as single points on those structures, scaled to their own lattices. They're at 0 K, with one defect in a small periodic cell. Each activation energy counts from the lowest state in its own cell, so an interface that binds the mover can have a higher one than the crystal and still carry more. H, B, C, N and O were made to travel only as interstitials. Guests weren't tried inside the liner or cap. This sort missed its lab check, of activation energies along wires' interfaces. Differences between liners or caps were off by 0.39 eV, or 128% of their measured size. Real liners and caps are often amorphous, and ours are crystals."], "members": [{"member": "coincidence interface of Rh(111) with Al-terminated α-Al2O3(0001)", "r²SCAN": -1.21, "PBEsol": -1.39, "RPBE": -1.22}, {"member": "coincidence interface of Rh(111) with O-terminated α-quartz SiO2(0001)", "r²SCAN": -1.62, "PBEsol": -1.82, "RPBE": -1.74}, {"member": "coincidence interface of Rh(111) with Ti-terminated TiN(111)", "note": "For Pd in place of Rh, with one Rh vacancy, at the interface: the host can rebuild around it into a structure that is 0.71 eV lower in r²SCAN, at the relaxations' settings. That was set aside, so its forms here are only metastable, and a route through rebuilt ones might have a lower top.", "r²SCAN": -0.59, "PBEsol": -0.68, "RPBE": -0.54}, {"member": "coincidence interface of Rh(111) with β-Si3N4(0001)", "r²SCAN": -1.24, "PBEsol": -1.25, "RPBE": -1.19}], "agreement": {"margin": 0.05, "all methods": {"on_each_member's_sign": {"agree": 4, "disagree": 0}, "on_each_pair's_order": {"agree": 5, "disagree": 0, "too_close_to_tell": 1}}, "PBEsol against r²SCAN": {"on_each_member's_sign": {"agree": 4, "disagree": 0}, "on_each_pair's_order": {"agree": 5, "disagree": 0, "too_close_to_tell": 1}, "mean_difference": -0.12, "mean_absolute_difference_as_percent_of_the_mean_size": 10.3, "mean_absolute_difference_in_changes_between_members_as_percent_of_their_mean_size": 21.2}, "RPBE against r²SCAN": {"on_each_member's_sign": {"agree": 4, "disagree": 0}, "on_each_pair's_order": {"agree": 5, "disagree": 0, "too_close_to_tell": 1}, "mean_difference": -0.0075, "mean_absolute_difference_as_percent_of_the_mean_size": 4.9, "mean_absolute_difference_in_changes_between_members_as_percent_of_their_mean_size": 18.3}}}]}